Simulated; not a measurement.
{"formula": "LiTcO2F4", "space_group": "P-42_1m", "property": "effective masses", "method": {"name": "r²SCAN+rVV10 without spin–orbit coupling or phonons, as the bare bands' conductivity masses, averaged over each edge's carriers at 300 K", "program": "The DFT code and BoltzTraP2 26.3.1"}, "notes": ["A carrier's mass is the harmonic mean over directions.", "The distance to the next band is the least at one k-point, among the states within 0.1 eV of the edge.", "A density-of-states mass gives the effective density of states at 300 K, and can lie under the conductivity mass where a band isn't parabolic.", "Values are capped at 50 mₑ. A heavier mass is only rough, and the interpolation's noise can make it far too light.", "Coordinates of k are in the reciprocal axes of the conventional cell.", "The remaining notes are on the crystal's structure and ground state.", "The gap of a halide in r²SCAN+rVV10 is typically 25 to 35% too narrow, by our tests."], "caution": "Some of these results are doubtful; see the notes after them.", "structure": {"cell": {"a": 4.627, "c": 8.698}, "sites": [["Li", "2c", 0, 0.5, 0.0793], ["Tc", "2c", 0, 0.5, 0.7211], ["O", "4e", 0.1991, 0.6991, 0.6025], ["F", "4e", 0.189, 0.689, 0.9036], ["F", "4e", 0.2178, 0.7178, 0.2432]], "relaxed_in": "r²SCAN+rVV10", "starting_structure": "a guess, made by putting other elements into another crystal's structure, and relaxing or resizing it with learned potentials"}, "values": {"electron_mass_mₑ": 15, "electron_masses_by_direction_mₑ": {"in the ab plane": 10, "along c": "over 50"}, "electron_density_of_states_mass_mₑ": 21, "effective_density_of_conduction_states_at_300_K_per_cm3": 2.4e+21, "conduction_bottom_at": "Γ", "distance_to_the_next_conduction_band_eV": 0.0, "hole_mass_mₑ": 41, "hole_masses_by_direction_mₑ": {"in the ab plane": 40, "along c": 41}, "hole_density_of_states_mass_mₑ": 35, "effective_density_of_valence_states_at_300_K_per_cm3": 5.1e+21, "valence_top_at": "near k = (0.38, 0, 0)", "distance_to_the_next_valence_band_eV": 0.0}, "ground_state": {"method": "r²SCAN+rVV10", "program": "dft", "energy_above_hull_meV_per_atom": 0, "magnetic_order": "none"}, "notes_on_the_results": {"notes": ["Electrons, whose edge lies at Γ: 10.5 mₑ in the ab plane and 120 along c, with a harmonic mean of 15.0. Their density-of-states mass, with all bands and valleys, is 21.1 mₑ. At the edge's own wavevector, the next band lies 0.44 eV higher. Among the states within 0.1 eV of the edge, that vertical distance falls to zero."], "on_the_method": {"known_error": "We have no test on bands as narrow as its electrons' and holes', whose masses depend strongly on the functional, and whose real carriers often hop as small polarons."}}, "run_times": {"this_property": ["r²SCAN+rVV10 single point with band energies, 3 runs (16 atoms, 75 k-points): from 7 s (bands at 1 k-point) to 13 s (bands at 26 k-points) on 4 vCPUs (AMD EPYC), summing to 30 s.", "r²SCAN+rVV10 single point with band energies, 3 runs (16 atoms, 75 k-points): from 12 s (bands at 153 k-points) to 25 s (bands at 320 k-points) on 16 vCPUs (AMD EPYC), summing to 58 s.", "BoltzTraP2, band interpolation and Boltzmann transport (16 atoms, 9 bands, 179 irreducible k-points): 5 s on 4 vCPUs (AMD EPYC).", "Together these used 18 vCPU-minutes."]}}